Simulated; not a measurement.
{"formula": "K2RaCl4", "space_group": "Cmcm", "property": "orbital make-up of the electronic states", "method": {"name": "r²SCAN+rVV10, with Löwdin's projections of the states", "program": "our DFT code", "known_error": "In our tests on 61 crystals, our DFT code and VASP agreed within 0.05 eV on a centre and 1 point on a share nine times in ten, but another choice of orbitals often changes a share by 10 to 60% of itself, and typically moves a centre by 0.1 eV, or by 0.3 for an early metal's d and 0.7 for a metal's p."}, "notes": ["Our DFT code projects the states on free atoms' orbitals, made orthogonal by Löwdin's method, and our own script averages over energy, so counts and shares are approximate.", "A shell's centre is the mean energy of the middle 80% of its filled states, over all its element's atoms, and its marks are the means around their 10% and 90% points. Its count includes its share of the bonds, so a formally empty shell has one too.", "Energies are from the valence-band top, and states are counted down to −17 eV. A shell may have gaps between its marks, so its centre is a mean and needn't be a level. Weight in a distant band can pull a mark far out, and the centre too.", "The shares of the highest filled and the lowest empty state are means over any states that are degenerate with them. Those within 0.3 eV can differ, since a flatter band nearby can outweigh that state.", "The empty d shell of Ra is projected on for the shares, and not for the counts.", "The d shell of Ra is wide enough to take in part of the neighbours' states, so its weight in the filled states can be too high.", "The values leave out spin–orbit coupling.", "The remaining notes are on the crystal's structure and ground state.", "Nearly all the compounds of Ra from which the hull is built are copies of like elements' compounds, so a missing competing phase is likelier than usual.", "The gap of a halide in r²SCAN+rVV10 is typically 25 to 35% too narrow, by our tests."], "caution": "Some of these results are doubtful; see the notes after them.", "structure": {"cell": {"a": 4.422, "b": 14.378, "c": 14.427}, "sites": [["K", "8f", 0, 0.3679, 0.065], ["Ra", "4c", 0, 0.1159, 0.25], ["Cl", "4a", 0, 0, 0], ["Cl", "4c", 0, 0.4631, 0.25], ["Cl", "8f", 0, 0.2793, 0.6252]], "relaxed_in": "r²SCAN+rVV10", "starting_structure": "a guess, made by putting other elements into another crystal's structure, with its cell estimated from like compounds, by learned potentials and a fit to DFT's volumes"}, "values": {"filled_shells": {"K 3p": {"electrons_per_atom": 6.0, "centre_eV": -10.84, "lower_mark_eV": -10.9, "upper_mark_eV": -10.7}, "Cl 3p": {"electrons_per_atom": 5.8, "centre_eV": -0.73, "lower_mark_eV": -1.4, "upper_mark_eV": -0.2}}, "shares_within_0.3_eV_of_the_valence_band_top_percent": {"Cl 3p": 98, "Ra 6d": 1, "the rest": 2}, "shares_within_0.3_eV_of_the_conduction_band_bottom_percent": {"Ra 6d": 26, "Cl 3p": 2, "the rest": 71}, "shares_of_the_highest_filled_state_percent": {"Cl 3p": 99, "the rest": 1}, "shares_of_the_lowest_empty_state_percent": {"Ra 6d": 10, "the rest": 89}}, "ground_state": {"method": "r²SCAN+rVV10", "program": "our DFT code", "energy_above_hull_meV_per_atom": 62, "magnetic_order": "none"}, "notes_on_the_results": {"notes": ["The highest energy at which K 3p holds most of the states is −10.68 eV, and the next band begins 1.55 eV above that.", "The rest of the states lies in shells that aren't named, such as most elements' outer s, or in no orbital, as between the atoms. At the conduction-band bottom it is so large that the named shells are a poor description. Most metals' empty p shells aren't projected on, so their neighbours' counts and shares take in part of that weight."]}, "run_times": {"this_property": ["Our DFT code, r²SCAN+rVV10 single point with density of states, 2 runs (14 atoms, 108 k-points, 676-point k-mesh for the density of states): 80 s to 1.9 min each on 16 vCPUs (Intel Xeon).", "Of these, the runs added for the analysis of the shells (methods run: r²SCAN+rVV10) used 21 vCPU-minutes.", "Of these, the runs added for the analysis of the band edges (methods run: r²SCAN+rVV10) used 31 vCPU-minutes.", "A calculation may also rest on runs that weren't added for it."]}}